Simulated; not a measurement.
{"formula": "CaPt3Si2", "space_group": "C2/m", "property": "Bader charges", "method": {"name": "r²SCAN, with Bader's analysis of the density", "program": "our DFT code", "known_error": "In our tests on over 100 crystals, our DFT code's and VASP's mean charges of an element differed by 0.01 e in the median, and by about 0.3 e at most, in perchlorates, where our DFT code's match a calculation with all the electrons."}, "notes": ["Sites are numbered by element in the order of the structure's list, and are given only where an element's atoms differ by 0.05 e or more.", "A Bader charge is not an oxidation state: in a salt it's usually smaller, and in an alloy it also counts how the atoms share the space.", "Our own script averages the atoms' charges, and gives any maximum of the density on a bond between two like atoms of a non-metal or metalloid to those atoms.", "Electrons between the atoms, as in an electride, count as an atom's unless the density has a maximum there.", "The values leave out spin–orbit coupling."], "caution": "The crystal's structure or ground state is in some doubt; see the notes after the results.", "structure": {"cell": {"a": 16.087, "b": 3.965, "c": 9.886, "beta": 106.65}, "sites": [["Ca", "2a", 0, 0, 0], ["Ca", "4i", 0.157, 0, 0.698], ["Pt", "2d", 0, 0.5, 0.5], ["Pt", "4i", 0.0373, 0, 0.3232], ["Pt", "4i", 0.2216, 0, 0.3938], ["Pt", "4i", 0.3259, 0, 0.0475], ["Pt", "4i", 0.3757, 0, 0.7999], ["Si", "4i", 0.1987, 0, 0.1308], ["Si", "4i", 0.3623, 0, 0.5507], ["Si", "4i", 0.4624, 0, 0.2226]], "relaxed_in": "r²SCAN", "starting_structure": "a guess, made by putting other elements into another crystal's structure, and relaxing or resizing it with learned potentials"}, "values": {"mean_charges_e": {"Ca": 1.43, "Pt": -1.15, "Si": 1.01}, "charges_of_unlike_sites_e": {"Pt1": -1.01, "Pt2": -1.15, "Pt3": -1.13, "Pt4": -1.29, "Pt5": -1.1, "Si1": 0.89, "Si2": 1.15, "Si3": 0.99}, "mean_basin_volumes_Å3": {"Ca": 12.5, "Pt": 21.7, "Si": 11.6}}, "ground_state": {"method": "r²SCAN", "program": "our DFT code", "energy_above_hull_meV_per_atom": 1, "magnetic_order": "none"}, "notes_on_the_results": {"notes": ["The remaining notes are on the crystal's structure and ground state.", "Learned potentials relaxed some other structures of this formula and put them higher, and DFT didn't calculate them, so one may still be lower."]}, "run_times": {"this_property": ["Our DFT code, r²SCAN single point with Bader charges (18 atoms, 375 k-points): 33 s on 16 vCPUs (AMD EPYC)."]}}